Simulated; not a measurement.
{"material": "Pnma Sb₂Se₃(100) on I-42d CuAlTe₂(001)", "family": "junctions of semiconductors and insulators", "design": {"substrate": "CuAlTe2", "film": "Sb2Se3", "fit": 1}, "method": "One abrupt interface between two stoichiometric slabs in vacuum, at 0 K, with the film strained to the substrate. Indices are on the axes of each space group's standard setting. Each crystal was relaxed beforehand in r²SCAN+rVV10 in VASP. The learned potential PET-MAD ranked its faces and endings, and with D3 chose the arrangement, and but for magnetic metals and some other magnets set the film's thinning and inner displacements and each slab's far face, which DFT holds as they are. r²SCAN+rVV10 in our DFT code (PAW, 480 eV, dipole correction) relaxed up to 6 Å on each side of the interface, and the same atoms of each slab alone, for up to three pairs of endings. The values are those of the pair with the highest work of separation less the cost of its two cuts, which is the potential's less what the bare slabs gain in DFT. That pair's bare substrate is then looked up in a table, made once beforehand, of the slabs that this library's calculations relaxed for the same cut of that face. The lowest in the same cell and on the same k-mesh is taken, unless one on another mesh, or in a smaller cell that tiles this one, is clearly lower. Any with more paired anions is passed over. The table's slab is run as it stands, in this cell and on this k-mesh, and here it's 0.20 J/m² lower than the search's own. So the work of separation, the substrate's bare levels and the dipole are that slab's. The bare film is the search's own, and may not be its lowest. The film is then joined to that slab again, as it is wherever under 0.5 J/m² of work is left. On that build the new cell ends 0.09 J/m² below the first, so it's reported, and its positions from the learned potential are that placing's. The single points of both bare slabs are then that build's too, as are the bulk runs that line the slabs up. HSE06's edges are from an earlier build, and keep the places that they have there against the middle of r²SCAN+rVV10's gap. Band edges are those of the unstrained bulk crystals in HSE06, plus any spin–orbit shift, lined up by the atoms' potentials in each slab's middle, and followed to the interface along any field there. The spin–orbit shifts of CuAlTe₂ and Sb₂Se₃ are from r²SCAN in VASP.", "check_against_measurements": {"summary": "The valence offsets were compared with published measurements on 103 pairs, whatever face was measured, and the conduction offsets on 40, many of them derived from measured gaps. They were 0.91 and 0.93 eV off (root mean square). Half of the valence offsets were within 0.38 eV, but 19 missed by over 1 eV, and the worst by 3.9 eV. Sorted afterwards, those with a face that is said to be made neutral by a partly filled plane, or with a warning of a field, did no better than predicting no change, and those with a gap of over 6 eV were about 1.2 eV off. The work and the dipole are unchecked. About a fifth of the library was added after this comparison: most of its magnets, ordered alloys and semimetals, every crystal of over 24 atoms, and those with Pr, Nd or a noble gas.", "properties": {"valence offset": {"bar": "missed, with a mean error in a change of 0.92 eV, against a bar of 0.35 and 1.76 for predicting no change", "least_change_taken_as_resolved": "0.95 eV"}, "conduction offset": {"bar": "missed, with a mean error in a change of 0.70 eV, against a bar of 0.35 and 1.42 for predicting no change", "least_change_taken_as_resolved": "0.95 eV"}}}, "known_limit": "Our DFT code often warns that a k-mesh, which is shifted off Γ, lacks the crystal's symmetry. For 107 bulk crystals with that warning, the HSE06 gaps were within 0.1 eV of VASP's. Its effect on the slabs is untested.", "warnings": ["Nothing tests how far the two crystals would react in time, or whether this interface could be grown. Other faces, endings or oxygen contents can give very different values."], "caution": "Some of these results are doubtful; see the notes after them.", "substrate": {"formula": "CuAlTe2", "space_group": "I-42d", "lattice_lengths_A": [6.017, 6.017, 11.96], "face": "(001)", "cells_in_the_ending": 1, "outer_planes_before_relaxing": "Te, CuAl at 1.5 Å, Te₂ at 3.0 Å (the cut goes through a plane of Te₂, and leaves it partly filled, with Te)", "on_the_relaxed_bare_face": "each element's outermost atom lies at a depth of 0.0 Å for Te, 1.5 Å for Al and 2.2 Å for Cu", "hse06_gap_eV": 2.11, "r2scan_rvv10_gap_without_spin_orbit_coupling_eV": 1.7, "spin_orbit_coupling_included": true, "bare_ionisation_energy_eV": null, "bare_electron_affinity_eV": null}, "film": {"formula": "Sb2Se3", "space_group": "Pnma", "lattice_lengths_A": [11.993, 3.991, 11.636], "face": "(100)", "cells_in_the_ending": 1, "outer_planes_before_relaxing": "Se, SbSe at 0.9 Å, SbSe at 2.0 Å, SbSe at 3.0 Å", "on_the_relaxed_bare_face": "each element's outermost atom lies at a depth of 0.0 Å for Se and 0.8 Å for Sb", "note": "The lattice lengths are the unstrained crystal's, and the bare levels the strained film's.", "hse06_gap_eV": 1.34, "r2scan_rvv10_gap_without_spin_orbit_coupling_eV": 1.12, "spin_orbit_coupling_included": true, "bare_ionisation_energy_eV": 5.5, "bare_electron_affinity_eV": 4.16}, "fit": "3 cells of Sb₂Se₃(100) on 4 of CuAlTe₂(001), with [010] along [100], in 144.8 Å² and 232 atoms; the film is strained by +3.4% and +0.5% in the plane and −1.3% along its normal", "values": {"valence_offset_eV": null, "conduction_offset_eV": null, "work_of_separation_J_per_m2": null, "shortest_distance_across_A": 3.6, "interface_dipole_eV": null, "alignment": null}, "standard_errors": {"valence_offset_eV": null, "conduction_offset_eV": null, "work_of_separation_J_per_m2": null, "shortest_distance_across_A": 0.62, "interface_dipole_eV": null}, "definitions": {"valence_offset_eV": "The film's valence edge less the substrate's.", "conduction_offset_eV": "The film's conduction edge less the substrate's.", "work_of_separation_J_per_m2": "The energy to part the interface into two relaxed slabs, with the film still strained.", "shortest_distance_across_A": "The shortest distance between an atom of the substrate and one of the film.", "interface_dipole_eV": "How far joining raises the film's levels against the substrate's, from where a common vacuum level puts them.", "standard_errors": "Rough allowances for tied endings or joined cells, a field in a slab, charge in r²SCAN's bands or a semimetal's gap on the k-mesh. They aren't statistical, and leave out the method's own error."}, "search": ["CuAlTe₂ ends, before relaxing and in one cell of its face, in Te, CuAl at 1.5 Å, Te₂ at 3.0 Å (the cut goes through a plane of Te₂, and leaves it partly filled, with Te)", "Sb₂Se₃ ends, before relaxing and in one cell of its face, in Se, SbSe at 0.9 Å, SbSe at 2.0 Å, SbSe at 3.0 Å"], "other_endings": [], "bonding": "shortest distance across 3.60 Å (Se–Te, the film's atom first); contacts within 1.17 times their covalent radii and 0.7 Å of both atoms' shortest: none", "structure": {"cell_A": [[12.035, 0.0, 0.0], [0.0, 12.035, 0.0], [0.0, 0.0, 60.48]], "symbols": "Te Cu Al Te Te Cu Al Te Te Cu Al Te Te Cu Al Te Te Cu Al Te Te Cu Al Te Te Cu Al Te Te Cu Al Te Te Cu Al Te Te Cu Al Te Te Cu Al Te Te Cu Al Te Te Cu Al Te Te Cu Al Te Te Cu Al Te Te Cu Al Te Te Cu Al Te Te Cu Al Te Te Cu Al Te Te Cu Al Te Te Cu Al Te Te Cu Al Te Te Cu Al Te Te Cu Al Te Te Cu Al Te Te Cu Al Te Te Cu Al Te Te Cu Al Te Se Sb Se Se Sb Sb Se Se Sb Se Se Sb Se Se Sb Sb Se Se Sb Se Se Sb Se Se Sb Sb Se Se Sb Se Se Sb Se Se Sb Sb Se Se Sb Se Se Sb Se Se Sb Sb Se Se Sb Se Se Sb Se Se Sb Sb Se Se Sb Se Se Sb Se Se Sb Sb Se Se Sb Se Se Sb Se Se Sb Sb Se Se Sb Se Se Sb Se Se Sb Sb Se Se Sb Se Se Sb Se Se Sb Sb Se Se Sb Se Se Sb Se Se Sb Sb Se Se Sb Se Se Sb Se Se Sb Sb Se Se Sb Se", "substrate_atoms": 112, "positions_from_the_learned_potential_A": [[4.41, 4.87, 6.76], [3.63, 3.64, 8.76], [11.49, 11.59, 8.85], [1.52, 4.51, 10.08], [4.42, 1.6, 10.12], [2.99, 12.03, 11.58], [0.03, 3.0, 11.63], [4.51, 4.57, 13.11], [1.5, 1.45, 13.11], [0.0, 0.0, 14.6], [3.01, 3.01, 14.6], [4.57, 1.5, 16.1], [1.45, 4.51, 16.1], [0.0, 3.01, 17.59], [3.01, 0.0, 17.59], [1.5, 1.56, 19.09], [4.51, 4.46, 19.09], [3.01, 3.01, 20.58], [0.0, 0.0, 20.58], [1.56, 4.51, 22.08], [4.46, 1.5, 22.08], [3.01, 0.0, 23.54], [12.03, 3.01, 23.52], [4.3, 4.1, 25.15], [1.41, 1.45, 25.09], [11.42, 0.19, 26.02], [3.01, 6.02, 26.61], [1.42, 4.67, 28.22], [4.41, 10.89, 6.76], [3.63, 9.66, 8.76], [11.49, 5.57, 8.85], [1.52, 10.53, 10.08], [4.42, 7.62, 10.12], [2.99, 6.02, 11.58], [0.03, 9.02, 11.63], [4.51, 10.58, 13.11], [1.5, 7.47, 13.11], [0.0, 6.02, 14.6], [3.01, 9.03, 14.6], [4.57, 7.52, 16.1], [1.45, 10.53, 16.1], [0.0, 9.03, 17.59], [3.01, 6.02, 17.59], [1.5, 7.58, 19.09], [4.51, 10.48, 19.09], [3.01, 9.03, 20.58], [0.0, 6.02, 20.58], [1.56, 10.53, 22.08], [4.46, 7.52, 22.08], [3.01, 6.02, 23.91], [12.03, 9.03, 23.52], [4.6, 10.59, 25.09], [1.71, 7.93, 25.15], [0.61, 5.82, 26.02], [6.02, 9.03, 26.76], [10.61, 1.36, 28.21], [10.43, 4.87, 6.76], [9.65, 3.64, 8.76], [5.47, 11.59, 8.85], [7.54, 4.51, 10.08], [10.44, 1.6, 10.12], [9.01, 12.03, 11.58], [6.04, 3.0, 11.63], [10.53, 4.57, 13.11], [7.52, 1.45, 13.11], [6.02, 0.0, 14.6], [9.03, 3.01, 14.6], [10.58, 1.5, 16.1], [7.47, 4.51, 16.1], [6.02, 3.01, 17.59], [9.03, 0.0, 17.59], [7.52, 1.56, 19.09], [10.53, 4.46, 19.09], [9.03, 3.01, 20.58], [6.02, 0.0, 20.58], [7.58, 4.51, 22.08], [10.48, 1.5, 22.08], [9.02, 12.03, 23.91], [6.01, 3.01, 23.52], [10.62, 4.57, 25.09], [7.73, 1.92, 25.15], [6.63, 11.84, 26.02], [0.0, 3.02, 26.76], [4.6, 7.38, 28.21], [10.43, 10.89, 6.76], [9.65, 9.66, 8.76], [5.47, 5.57, 8.85], [7.54, 10.53, 10.08], [10.44, 7.62, 10.12], [9.01, 6.02, 11.58], [6.04, 9.02, 11.63], [10.53, 10.58, 13.11], [7.52, 7.47, 13.11], [6.02, 6.02, 14.6], [9.03, 9.03, 14.6], [10.58, 7.52, 16.1], [7.47, 10.53, 16.1], [6.02, 9.03, 17.59], [9.03, 6.02, 17.59], [7.52, 7.58, 19.09], [10.53, 10.48, 19.09], [9.03, 9.03, 20.58], [6.02, 6.02, 20.58], [7.58, 10.53, 22.08], [10.48, 7.52, 22.08], [9.02, 6.02, 23.54], [6.02, 9.03, 23.52], [10.32, 10.12, 25.15], [7.43, 7.47, 25.09], [5.4, 6.21, 26.02], [9.02, 0.01, 26.61], [7.44, 10.68, 28.22], [1.74, 9.27, 53.72], [3.75, 11.02, 52.89], [3.75, 6.17, 52.95], [1.74, 1.05, 51.84], [1.74, 7.42, 51.73], [3.75, 3.37, 50.81], [3.74, 10.08, 50.51], [1.74, 4.83, 49.75], [1.75, 11.99, 49.5], [3.75, 1.8, 48.7], [1.74, 7.81, 47.76], [3.75, 5.99, 46.98], [3.75, 10.84, 46.78], [1.74, 4.03, 45.94], [1.75, 9.46, 45.67], [3.74, 1.63, 44.87], [3.75, 7.04, 44.61], [1.74, 0.24, 43.76], [1.74, 5.08, 43.57], [3.74, 3.27, 42.78], [1.74, 9.28, 41.84], [3.74, 11.1, 41.06], [3.74, 6.26, 40.87], [1.74, 1.03, 40.01], [1.74, 7.63, 39.74], [3.75, 3.43, 38.95], [3.74, 10.06, 38.69], [1.74, 4.83, 37.84], [1.74, 12.01, 37.64], [3.75, 1.8, 36.86], [1.76, 7.89, 35.96], [3.77, 6.02, 35.17], [3.77, 10.88, 34.88], [1.76, 4.1, 34.17], [1.76, 9.42, 33.83], [3.77, 1.43, 32.95], [3.77, 7.08, 32.82], [1.76, 0.21, 31.72], [1.76, 5.02, 31.78], [3.77, 3.28, 30.97], [5.75, 9.27, 53.72], [7.76, 11.02, 52.89], [7.76, 6.17, 52.95], [5.75, 1.05, 51.84], [5.75, 7.42, 51.73], [7.76, 3.37, 50.81], [7.75, 10.08, 50.51], [5.76, 4.83, 49.75], [5.76, 11.99, 49.5], [7.76, 1.8, 48.7], [5.76, 7.81, 47.76], [7.76, 5.99, 46.98], [7.77, 10.84, 46.78], [5.75, 4.03, 45.94], [5.76, 9.46, 45.67], [7.76, 1.63, 44.87], [7.76, 7.04, 44.61], [5.75, 0.24, 43.76], [5.75, 5.08, 43.57], [7.76, 3.27, 42.78], [5.75, 9.28, 41.84], [7.75, 11.1, 41.06], [7.75, 6.26, 40.87], [5.75, 1.03, 40.01], [5.75, 7.63, 39.74], [7.76, 3.43, 38.95], [7.76, 10.06, 38.69], [5.75, 4.83, 37.84], [5.75, 12.01, 37.64], [7.76, 1.8, 36.86], [5.77, 7.89, 35.96], [7.78, 6.02, 35.17], [7.78, 10.88, 34.88], [5.77, 4.1, 34.17], [5.77, 9.42, 33.83], [7.78, 1.43, 32.95], [7.78, 7.08, 32.82], [5.77, 0.21, 31.72], [5.78, 5.02, 31.78], [7.78, 3.28, 30.97], [9.76, 9.27, 53.72], [11.77, 11.02, 52.89], [11.77, 6.17, 52.95], [9.76, 1.05, 51.84], [9.77, 7.42, 51.73], [11.77, 3.37, 50.81], [11.76, 10.08, 50.51], [9.77, 4.83, 49.75], [9.77, 11.99, 49.5], [11.77, 1.8, 48.7], [9.77, 7.81, 47.76], [11.77, 5.99, 46.98], [11.78, 10.84, 46.78], [9.76, 4.03, 45.94], [9.77, 9.46, 45.67], [11.77, 1.63, 44.87], [11.77, 7.04, 44.61], [9.76, 0.24, 43.76], [9.76, 5.08, 43.57], [11.77, 3.27, 42.78], [9.76, 9.28, 41.84], [11.76, 11.1, 41.06], [11.76, 6.26, 40.87], [9.77, 1.03, 40.01], [9.76, 7.63, 39.74], [11.77, 3.43, 38.95], [11.77, 10.06, 38.69], [9.77, 4.83, 37.84], [9.77, 12.01, 37.64], [11.77, 1.8, 36.86], [9.78, 7.89, 35.96], [11.8, 6.02, 35.17], [11.79, 10.88, 34.88], [9.78, 4.1, 34.17], [9.78, 9.42, 33.83], [11.79, 1.43, 32.95], [11.79, 7.08, 32.82], [9.79, 0.21, 31.72], [9.79, 5.02, 31.78], [11.79, 3.28, 30.97]], "relaxed_positions_A": [[4.41, 4.87, 6.76], [3.63, 3.64, 8.76], [11.49, 11.59, 8.85], [1.52, 4.51, 10.08], [4.42, 1.6, 10.12], [2.99, 12.03, 11.58], [0.03, 3.0, 11.63], [4.51, 4.57, 13.11], [1.5, 1.45, 13.11], [0.0, 0.0, 14.6], [3.01, 3.01, 14.6], [4.57, 1.5, 16.1], [1.45, 4.51, 16.1], [0.0, 3.01, 17.59], [3.01, 0.0, 17.59], [1.5, 1.56, 19.09], [4.51, 4.46, 19.09], [3.01, 3.01, 20.58], [0.0, 0.0, 20.58], [1.56, 4.51, 22.08], [4.46, 1.5, 22.08], [3.02, -0.01, 23.54], [12.04, 3.01, 23.51], [4.3, 4.11, 25.16], [1.41, 1.44, 25.08], [11.4, 0.21, 26.01], [3.01, 6.04, 26.6], [1.38, 4.68, 28.15], [4.41, 10.89, 6.76], [3.63, 9.66, 8.76], [11.49, 5.57, 8.85], [1.52, 10.53, 10.08], [4.42, 7.62, 10.12], [2.99, 6.02, 11.58], [0.03, 9.02, 11.63], [4.51, 10.58, 13.11], [1.5, 7.47, 13.11], [0.0, 6.02, 14.6], [3.01, 9.03, 14.6], [4.57, 7.52, 16.1], [1.45, 10.53, 16.1], [0.0, 9.03, 17.59], [3.01, 6.02, 17.59], [1.5, 7.58, 19.09], [4.51, 10.48, 19.09], [3.01, 9.03, 20.58], [0.0, 6.02, 20.58], [1.56, 10.53, 22.08], [4.46, 7.52, 22.08], [3.01, 6.02, 23.91], [12.03, 9.03, 23.52], [4.62, 10.59, 25.11], [1.74, 7.96, 25.13], [0.62, 5.86, 25.97], [6.02, 9.03, 26.8], [10.61, 1.34, 28.23], [10.43, 4.87, 6.76], [9.65, 3.64, 8.76], [5.47, 11.59, 8.85], [7.54, 4.51, 10.08], [10.44, 1.6, 10.12], [9.01, 12.03, 11.58], [6.04, 3.0, 11.63], [10.53, 4.57, 13.11], [7.52, 1.45, 13.11], [6.02, 0.0, 14.6], [9.03, 3.01, 14.6], [10.58, 1.5, 16.1], [7.47, 4.51, 16.1], [6.02, 3.01, 17.59], [9.03, 0.0, 17.59], [7.52, 1.56, 19.09], [10.53, 4.46, 19.09], [9.03, 3.01, 20.58], [6.02, 0.0, 20.58], [7.58, 4.51, 22.08], [10.48, 1.5, 22.08], [9.02, 12.04, 23.91], [6.02, 3.01, 23.52], [10.64, 4.58, 25.09], [7.73, 1.91, 25.16], [6.64, 11.85, 26.06], [-0.03, 2.97, 26.75], [4.6, 7.36, 28.26], [10.43, 10.89, 6.76], [9.65, 9.66, 8.76], [5.47, 5.57, 8.85], [7.54, 10.53, 10.08], [10.44, 7.62, 10.12], [9.01, 6.02, 11.58], [6.04, 9.02, 11.63], [10.53, 10.58, 13.11], [7.52, 7.47, 13.11], [6.02, 6.02, 14.6], [9.03, 9.03, 14.6], [10.58, 7.52, 16.1], [7.47, 10.53, 16.1], [6.02, 9.03, 17.59], [9.03, 6.02, 17.59], [7.52, 7.58, 19.09], [10.53, 10.48, 19.09], [9.03, 9.03, 20.58], [6.02, 6.02, 20.58], [7.58, 10.53, 22.08], [10.48, 7.52, 22.08], [9.02, 6.02, 23.55], [6.02, 9.03, 23.52], [10.31, 10.12, 25.15], [7.42, 7.46, 25.11], [5.41, 6.21, 26.05], [9.02, -0.01, 26.63], [7.43, 10.68, 28.26], [1.76, 9.3, 53.68], [3.76, 11.05, 52.86], [3.76, 6.2, 52.91], [1.76, 1.08, 51.8], [1.76, 7.45, 51.7], [3.77, 3.4, 50.77], [3.76, 10.11, 50.47], [1.76, 4.86, 49.71], [1.77, 12.02, 49.47], [3.77, 1.83, 48.66], [1.76, 7.84, 47.72], [3.77, 6.02, 46.94], [3.77, 10.87, 46.75], [1.76, 4.06, 45.9], [1.76, 9.49, 45.63], [3.76, 1.66, 44.83], [3.77, 7.07, 44.57], [1.75, 0.27, 43.73], [1.76, 5.11, 43.53], [3.76, 3.3, 42.74], [1.75, 9.31, 41.8], [3.76, 11.13, 41.03], [3.76, 6.3, 40.83], [1.76, 1.06, 39.98], [1.75, 7.66, 39.71], [3.76, 3.46, 38.92], [3.76, 10.09, 38.65], [1.76, 4.86, 37.81], [1.76, 12.04, 37.61], [3.77, 1.83, 36.82], [1.76, 7.88, 35.93], [3.77, 6.02, 35.15], [3.76, 10.88, 34.87], [1.77, 4.09, 34.18], [1.76, 9.43, 33.81], [3.76, 1.45, 32.95], [3.77, 7.07, 32.78], [1.75, 0.22, 31.72], [1.78, 5.05, 31.79], [3.77, 3.27, 30.96], [5.77, 9.3, 53.68], [7.78, 11.05, 52.86], [7.78, 6.2, 52.91], [5.77, 1.08, 51.8], [5.77, 7.45, 51.7], [7.78, 3.4, 50.77], [7.77, 10.11, 50.47], [5.77, 4.86, 49.71], [5.78, 12.02, 49.47], [7.78, 1.83, 48.66], [5.77, 7.84, 47.72], [7.78, 6.02, 46.94], [7.78, 10.87, 46.75], [5.77, 4.06, 45.9], [5.77, 9.49, 45.63], [7.77, 1.66, 44.83], [7.78, 7.07, 44.57], [5.77, 0.27, 43.73], [5.77, 5.11, 43.53], [7.77, 3.3, 42.74], [5.77, 9.31, 41.8], [7.77, 11.13, 41.03], [7.77, 6.3, 40.83], [5.77, 1.06, 39.98], [5.76, 7.66, 39.71], [7.78, 3.46, 38.92], [7.77, 10.09, 38.65], [5.77, 4.86, 37.81], [5.77, 12.04, 37.61], [7.78, 1.83, 36.82], [5.77, 7.89, 35.94], [7.78, 6.03, 35.14], [7.77, 10.87, 34.87], [5.78, 4.11, 34.14], [5.77, 9.43, 33.81], [7.76, 1.44, 32.94], [7.78, 7.09, 32.79], [5.76, 0.21, 31.71], [5.77, 5.02, 31.74], [7.78, 3.27, 30.94], [9.78, 9.3, 53.68], [11.79, 11.05, 52.86], [11.79, 6.2, 52.91], [9.78, 1.08, 51.8], [9.78, 7.45, 51.7], [11.79, 3.4, 50.77], [11.78, 10.11, 50.47], [9.78, 4.86, 49.71], [9.79, 12.02, 49.47], [11.79, 1.83, 48.66], [9.78, 7.84, 47.72], [11.79, 6.02, 46.94], [11.79, 10.87, 46.75], [9.78, 4.06, 45.9], [9.79, 9.49, 45.63], [11.78, 1.66, 44.83], [11.79, 7.07, 44.57], [9.78, 0.27, 43.73], [9.78, 5.11, 43.53], [11.78, 3.3, 42.74], [9.78, 9.31, 41.8], [11.78, 11.13, 41.03], [11.78, 6.3, 40.83], [9.78, 1.06, 39.98], [9.78, 7.66, 39.71], [11.79, 3.46, 38.92], [11.78, 10.09, 38.65], [9.78, 4.86, 37.81], [9.78, 12.04, 37.61], [11.79, 1.83, 36.82], [9.78, 7.89, 35.94], [11.79, 6.02, 35.15], [11.79, 10.86, 34.88], [9.77, 4.11, 34.15], [9.78, 9.42, 33.81], [11.79, 1.41, 33.0], [11.79, 7.07, 32.79], [9.78, 0.18, 31.76], [9.78, 5.03, 31.76], [11.79, 3.27, 31.03]], "largest_force_eV_per_A": 0.021}, "notes_on_the_results": {"warnings": ["CuAlTe₂'s bare levels, and so the dipole, are those of its partly filled plane, and may be far from a real surface's. So may the line-up, where the crystals hardly bond.", "The joined cell has rearranged, moving an atom of Te in CuAlTe₂ by 4.0 Å, and another search could end elsewhere.", "Alone, the slab of CuAlTe₂ has rearranged, moving an atom of Te by 4.1 Å, much as in the joined cell. Its bare levels are that slab's, and the work is measured against it.", "The two joined cells are within 0.1 J/m² of each other, so either may form. The standard errors allow half of the differences between their values.", "The comparison with measurements had each search's own bare slabs and joined cell, so it doesn't test a work that is found this way."], "why_null": "Values of bare_ionisation_energy_eV, bare_electron_affinity_eV, valence_offset_eV, conduction_offset_eV, work_of_separation_J_per_m2, interface_dipole_eV and alignment that aren't known to be sound are left out."}, "run_times": ["structure search with the learned potential PET-MAD and D3 (232 atoms): 552 s on 16 vCPUs (AMD EPYC).", "r²SCAN+rVV10 potentials and edges of a bulk crystal in our DFT code, 2 runs (8 to 20 atoms): 8 to 27 s each on 16 vCPUs (AMD EPYC).", "HSE06 band edges of a bulk crystal in our DFT code, 2 runs (8 to 20 atoms): 17 to 43 s each on 16 vCPUs (AMD EPYC).", "r²SCAN+rVV10 relaxation of a slab in our DFT code (232 atoms): 2,314 s on 60 vCPUs (Intel Xeon).", "r²SCAN+rVV10 single point of a slab in our DFT code (232 atoms): 357 s on 60 vCPUs (Intel Xeon).", "r²SCAN+rVV10 relaxation of a slab in our DFT code, 2 runs (112 to 120 atoms): 214 to 401 s each on 16 vCPUs (AMD EPYC, Intel Xeon).", "r²SCAN+rVV10 single point of a slab in our DFT code, 2 runs (112 to 120 atoms): 191 to 224 s each on 16 vCPUs (Intel Xeon).", "r²SCAN+rVV10 relaxation of a slab in our DFT code, with no result as it stopped with an error, 2 runs: 332 to 667 s each on 16 vCPUs (Intel Xeon).", "r²SCAN+rVV10 single point of a slab in our DFT code, with no result as it stopped with an error, 2 runs: 418 to 420 s each on 16 vCPUs (Intel Xeon).", "r²SCAN+rVV10 single point of the table's slab in our DFT code (112 atoms): 118 s on 16 vCPUs (Intel Xeon).", "r²SCAN+rVV10 single point of a slab in our DFT code, 2 runs (232 atoms): 735 to 954 s each on 16 vCPUs (Intel Xeon).", "r²SCAN+rVV10 single point of a slab in our DFT code, 2 runs (112 to 120 atoms): 185 to 357 s each on 8 vCPUs (Intel Xeon).", "potentials and band edges of a bulk crystal in our DFT code, in r²SCAN+rVV10, 2 runs (8 to 20 atoms): 6 to 22 s each on 16 vCPUs (AMD EPYC, Intel Xeon).", "search of a film's placings with the learned potential PET-MAD and D3 (232 atoms): 130 s on 16 vCPUs (AMD EPYC).", "r²SCAN+rVV10 relaxation of a slab in our DFT code (232 atoms): 248 s on 32 vCPUs (Intel Xeon).", "HSE06 band edges of CuAlTe₂, at listed points and over the zone, in our DFT code (8 atoms): 19 s on 16 vCPUs (AMD EPYC).", "HSE06 band edges of Sb₂Se₃, at listed points and over the zone, in our DFT code (20 atoms): 54 s on 16 vCPUs (Intel Xeon)."]}